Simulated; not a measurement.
{"formula": "Sc2Pd12Ge7", "space_group": "P-6", "property": "plasma frequency and Fermi velocity", "method": {"name": "r²SCAN", "program": "The DFT code and BoltzTraP2 26.3.1", "known_error": "In our tests on 28 metals, its plasma frequencies missed the measured ones by 13% in the median and were mostly too high, most of all in the magnets Fe and FeSn, at 1.7 and 2.6 times the measured."}, "notes": ["BoltzTraP2 interpolated the bands from 522 irreducible k-points. The sums over the Fermi surface are at 300 K, without spin–orbit coupling. The plasma frequency is Drude's, unscreened. All electrons are taken to have one mean free path λ, which isn't calculated. Correlations that make electrons heavier are left out."], "values": {"plasma_frequency_eV": 2.32, "rms_fermi_velocity_1e5_m_per_s": 3.39, "resistivity_times_mean_free_path_1e-16_ohm_m2": 32.7, "lowest_plasma_frequency_eV": 2.16, "highest_plasma_frequency_eV": 2.61, "resistivity_times_mean_free_path_along_best_axis_1e-16_ohm_m2": 28.3, "resistivity_times_mean_free_path_along_worst_axis_1e-16_ohm_m2": 35.5}, "structure": {"cell": {"a": 10.217, "c": 3.708}, "sites": [["Sc", "1a", 0, 0, 0], ["Sc", "1d", "1/3", "2/3", 0.5], ["Pd", "3j", 0.1117, 0.4033, 0], ["Pd", "3j", 0.3944, 0.2182, 0], ["Pd", "3k", 0.0491, 0.7782, 0.5], ["Pd", "3k", 0.5311, 0.1002, 0.5], ["Ge", "1e", "2/3", "1/3", 0], ["Ge", "3j", 0.0799, 0.6227, 0], ["Ge", "3k", 0.2523, 0.0417, 0.5]], "relaxed_in": "r²SCAN", "starting_structure": "a guess, made by putting other elements into a known structure and scaling its cell"}, "ground_state": {"method": "r²SCAN", "program": "dft", "energy_above_hull_meV_per_atom": 23, "magnetic_order": "none"}, "notes_on_the_results": {"notes": ["The plasma frequency is 2.16 eV in the ab plane and 2.61 along c, with a root mean square of 2.32. On their own k-mesh, these sums have 0.29 states per eV and atom at the Fermi level.", "The resistivity times λ is 35.5 × 10⁻¹⁶ Ω m² in the ab plane and 28.3 along c, with a harmonic mean of 32.7."]}, "run_times": {"this_property": ["r²SCAN single point with band energies, 7 runs (21 atoms, 176 k-points): from 28 s (bands at 35 k-points) to 3.6 min (bands at 320 k-points) on 16 vCPUs (Intel Xeon), summing to 12 min.", "BoltzTraP2, band interpolation and Boltzmann transport, 4 runs (21 atoms, 9 bands): from 3 s (35 irreducible k-points) to 5 s (522 irreducible k-points) on 4 vCPUs (AMD EPYC), summing to 15 s.", "Together these used 3.3 vCPU-hours."]}}